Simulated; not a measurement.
{"material": "I4/mmm Pt₂Si(101) on I4₁/amd GdVO₄(110)", "family": "metals on semiconductors and insulators", "design": {"substrate": "GdVO4", "film": "Pt2Si", "fit": 1}, "method": "One abrupt interface between two stoichiometric slabs in vacuum, at 0 K, with the film strained to the substrate. Indices are on the axes of each space group's standard setting. Each crystal was relaxed beforehand in r²SCAN+rVV10 in VASP. The learned potential PET-MAD ranked its faces and endings, and with D3 chose the arrangement, and but for magnetic metals and some other magnets set the film's thinning and inner displacements and each slab's far face, which DFT holds as they are. r²SCAN+rVV10 in our DFT code (PAW, 480 eV, dipole correction) relaxed up to 6 Å on each side of the interface, and the same atoms of each slab alone, for up to three pairs of endings. The values are those of the pair with the highest work of separation less the cost of its two cuts, which is the potential's less what the bare slabs gain in DFT. Band edges are those of the unstrained bulk crystals in HSE06, plus any spin–orbit shift from r²SCAN in VASP, lined up by the atoms' potentials in each slab's middle, and followed to the interface along any field there.", "check_against_measurements": {"summary": "The barriers were compared with published measurements on 249 pairs, whatever face was measured and with a pair's two barriers related by its measured gap, and were 0.45 eV off for electrons and 0.53 for holes (root mean square), with the largest misses on wide gaps. Their differences between two substrates under one metal beat predicting none, though for electrons only narrowly without the gaps of over 5 eV, but those between two metals on one substrate didn't: they were 0.44 eV off against 0.38, though 70% of those measured at 0.2 eV or more had the right sign. The works were compared with those of 62 pairs, mostly from liquid drops on ceramics or glass and then raised by 28% (the median by which the solid metals' calculated surface energies exceed their liquids' measured surface tensions), and were 0.76 J/m² too high on average, most of all on nitrides, SiC and diamond, and their differences were worse than predicting none (1.04 against 0.54 J/m²). The dipole is unchecked. Where two metals' barriers were calculated to differ by 0.65 eV or more, the measured difference was typically a third of that, so a ranking of metals is the calculation's, and may not hold in real contacts. The 25 electron barriers that were calculated at 0.6 eV or less, with 1.5 eV or more for holes, were 0.5 eV too low on average. About a fifth of the library was added after this comparison: most of its magnets, ordered alloys and semimetals, every crystal of over 24 atoms, and those with Pr, Nd or a noble gas. Eleven electron barriers with those metals, seven of them Cr's, were then 0.77 eV off, or 0.43 without Cr on BN, which was 2.2 eV too low. Three more were stopped unfinished.", "properties": {"electron barrier": {"bar": "missed, with an error in a change of substrate of 0.63 eV, against a bar of 0.40 and 1.31 for predicting no change", "least_change_taken_as_resolved": "0.65 eV"}, "hole barrier": {"bar": "missed, with an error in a change of substrate of 0.80 eV, against a bar of 0.40 and 1.71 for predicting no change", "least_change_taken_as_resolved": "0.8 eV"}}, "failed": {"a barrier's change between two metals on one substrate": "an error of 0.44 eV, against a bar of 0.40 and 0.38 for predicting no change", "work of separation": "an error in a change of 1.04 J/m², against a bar of 0.45 and 0.54 for predicting no change"}}, "known_limit": "Against measurements of liquid metals on crystals with a gap, this method's works of separation did worse than predicting no change. They are those of ideal, clean faces, and can be many times the measured ones, above all on diamond, SiC and nitrides. Where our DFT code holds a lanthanide's 4f shell in the core, it uses pslibrary's PAW files with an added f projector. That projector was set by agreement with VASP, so a repeat in VASP isn't wholly independent.", "warnings": ["The 4f electrons of Gd are held in the core, as for a trivalent atom, by pslibrary's PAW files with an added f projector that was set by agreement with VASP.", "Nothing tests how far the two crystals would react in time, or whether this interface could be grown. Other faces, endings or oxygen contents can give very different values."], "caution": "Some of these results are doubtful; see the notes after them.", "substrate": {"formula": "GdVO4", "space_group": "I4_1/amd", "lattice_lengths_A": [7.159, 7.159, 6.317], "face": "(110)", "cells_in_the_ending": 1, "outer_planes_before_relaxing": "O₂, GdV at 0.9 Å, O₂ at 1.9 Å, O₂ at 2.5 Å", "on_the_relaxed_bare_face": "each element's outermost atom lies at a depth of 0.0 Å for O, 0.9 Å for V and 1.1 Å for Gd", "hse06_gap_eV": 4.46, "r2scan_rvv10_gap_without_spin_orbit_coupling_eV": 3.31, "spin_orbit_coupling_included": true, "bare_ionisation_energy_eV": 8.73, "bare_electron_affinity_eV": 4.27}, "film": {"formula": "Pt2Si", "space_group": "I4/mmm", "lattice_lengths_A": [3.938, 3.938, 5.954], "face": "(101)", "cells_in_the_ending": 1, "outer_planes_before_relaxing": "Pt, Si at 0.8 Å, Pt at 1.6 Å", "on_the_relaxed_bare_face": "each element's outermost atom lies at a depth of 0.0 Å for Pt and 0.6 Å for Si", "note": "The lattice lengths are the unstrained crystal's, and the bare levels the strained film's.", "bare_work_function_eV": 4.96}, "fit": "7 cells of Pt₂Si(101) on 3 of GdVO₄(110), with [1-5-1] along [1-10], in 95.9 Å² and 228 atoms; the film is strained by +1.3% and −3.7% in the plane and +1.8% along its normal", "values": {"electron_barrier_eV": 0.53, "hole_barrier_eV": 3.93, "work_of_separation_J_per_m2": 0.66, "shortest_distance_across_A": 2.21, "interface_dipole_eV": 0.16}, "standard_errors": {"electron_barrier_eV": 0.2, "hole_barrier_eV": 0.2, "interface_dipole_eV": 0.2}, "definitions": {"electron_barrier_eV": "The substrate's conduction edge less the Fermi level.", "hole_barrier_eV": "The Fermi level less the substrate's valence edge.", "work_of_separation_J_per_m2": "The energy to part the interface into two relaxed slabs, with the film still strained.", "shortest_distance_across_A": "The shortest distance between an atom of the substrate and one of the film.", "interface_dipole_eV": "How far joining raises the film's levels against the substrate's, from where a common vacuum level puts them.", "standard_errors": "Rough allowances for tied endings, a field in a slab, charge in r²SCAN's bands or a semimetal's gap on the k-mesh. They aren't statistical, and leave out the method's own error."}, "search": ["the learned potential PET-MAD, with D3's dispersion, relaxed 32 placings, and has a work of separation of 0.75 J/m² for this one", "GdVO₄ ends, before relaxing and in one cell of its face, in O₂, GdV at 0.9 Å, O₂ at 1.9 Å, O₂ at 2.5 Å", "Pt₂Si ends, before relaxing and in one cell of its face, in Pt, Si at 0.8 Å, Pt at 1.6 Å", "the potential has no spin, and was given Y in place of Gd"], "other_endings": [], "bonding": "shortest distance across 2.21 Å (Pt–O, the film's atom first); contacts within 1.17 times their covalent radii and 0.7 Å of both atoms' shortest: Pt–O 4.2 per nm² at 2.21–2.29 Å, Pt–Gd 2.1 per nm² at 3.17–3.20 Å", "structure": {"cell_A": [[-8.589, 5.359, 0.0], [-0.721, -10.718, 0.0], [0.0, 0.0, 46.08]], "symbols": "O O Gd V O O O O Gd V O O O O Gd V O O O O Gd V O O O O Gd V O O O O Gd V O O O O Gd V O O O O Gd V O O O O Gd V O O O O Gd V O O O O Gd V O O O O Gd V O O O O Gd V O O O O Gd V O O O O Gd V O O O O Gd V O O O O Gd V O O O O Gd V O O O O Gd V O O O O Gd V O O O O Gd V O O O O Gd V O O O O Gd V O O O O Gd V O O Pt Si Pt Pt Si Pt Pt Si Pt Pt Si Pt Pt Si Pt Pt Si Pt Pt Si Pt Pt Si Pt Pt Si Pt Pt Si Pt Pt Si Pt Pt Si Pt Pt Si Pt Pt Si Pt Pt Si Pt Pt Si Pt Pt Si Pt Pt Si Pt Pt Si Pt Pt Si Pt Pt Si Pt Pt Si Pt Pt Si Pt Pt Si Pt Pt Si Pt Pt Si Pt Pt Si Pt Pt Si Pt", "substrate_atoms": 144, "positions_from_the_learned_potential_A": [[-7.29, 1.23, 6.68], [-4.63, -1.23, 6.68], [-0.36, -5.36, 7.77], [-4.66, -2.68, 7.55], [-8.72, 2.31, 8.49], [-3.23, -2.3, 8.5], [-1.96, -4.93, 9.24], [-1.39, -0.42, 9.25], [-1.67, -2.68, 10.11], [-3.34, -5.36, 10.16], [-3.54, -3.95, 11.08], [-8.39, 3.94, 11.07], [-2.79, -1.42, 11.71], [-0.55, -3.94, 11.7], [-4.66, -2.68, 12.63], [-0.36, -5.36, 12.63], [-4.35, -0.43, 13.56], [-7.58, 0.43, 13.56], [-0.3, -2.25, 14.23], [-3.04, -3.11, 14.23], [-3.34, -5.36, 15.16], [-1.67, -2.68, 15.16], [-1.88, -1.26, 16.09], [-1.46, -4.1, 16.09], [-7.07, 1.26, 16.76], [-4.87, -1.26, 16.76], [-8.95, 0.0, 17.69], [-4.66, -2.68, 17.69], [-8.65, 2.25, 18.63], [-3.29, -2.25, 18.63], [-1.98, -4.93, 19.3], [-1.37, -0.43, 19.3], [-1.67, -2.68, 20.23], [-3.34, -5.36, 20.23], [-3.53, -3.94, 21.17], [-8.39, 3.94, 21.17], [-2.77, -1.42, 21.85], [-0.56, -3.95, 21.8], [-4.65, -2.68, 22.71], [-8.95, -0.0, 22.72], [-4.37, -0.44, 23.67], [-7.56, 0.45, 23.63], [-0.27, -2.23, 24.26], [-3.1, -3.1, 24.38], [-3.3, -5.36, 25.13], [-1.63, -2.72, 25.21], [-1.71, -1.27, 26.18], [-1.43, -4.21, 25.97], [-2.05, -9.49, 6.68], [-7.25, 4.13, 6.68], [-2.99, 0.0, 7.77], [-7.28, 2.68, 7.55], [-3.47, -8.41, 8.49], [-5.85, 3.05, 8.5], [-4.59, 0.43, 9.24], [-4.73, -5.78, 9.25], [-5.02, -8.04, 10.11], [-5.97, 0.0, 10.16], [-6.16, 1.41, 11.08], [-3.14, -6.77, 11.07], [-6.13, -6.78, 11.71], [-3.18, 1.42, 11.7], [-7.28, 2.68, 12.63], [-2.98, 0.0, 12.63], [-7.69, -5.79, 13.56], [-1.62, 0.43, 13.56], [-3.65, -7.6, 14.23], [-5.66, 2.25, 14.23], [-5.97, 0.0, 15.16], [-5.02, -8.04, 15.16], [-5.23, -6.62, 16.09], [-4.08, 1.26, 16.09], [-1.82, -9.46, 16.76], [-7.49, 4.1, 16.76], [-2.98, 0.0, 17.69], [-7.28, 2.68, 17.69], [-3.4, -8.47, 18.63], [-5.91, 3.11, 18.63], [-4.6, 0.43, 19.3], [-4.71, -5.79, 19.3], [-4.29, 2.68, 20.23], [-5.97, 0.0, 20.23], [-6.15, 1.43, 21.16], [-3.16, -6.79, 21.16], [-6.12, -6.77, 21.84], [-3.19, 1.41, 21.83], [-7.27, 2.68, 22.69], [-2.99, -0.0, 22.75], [-7.68, -5.8, 23.7], [-1.64, 0.45, 23.7], [-3.62, -7.59, 24.34], [-5.71, 2.24, 24.36], [-6.0, -0.01, 25.13], [-4.3, 2.67, 25.24], [-5.18, -6.58, 26.13], [-4.11, 1.22, 26.11], [-4.67, -4.13, 6.68], [-2.01, -6.59, 6.68], [-6.33, -5.36, 7.77], [-2.03, -8.04, 7.55], [-6.09, -3.05, 8.49], [-0.6, -7.66, 8.5], [-7.93, -4.93, 9.24], [-7.35, -0.42, 9.25], [-7.64, -2.68, 10.11], [-0.72, -10.72, 10.16], [-0.92, -9.31, 11.08], [-5.77, -1.41, 11.07], [-8.76, -1.42, 11.71], [-6.52, -3.94, 11.7], [-2.03, -8.04, 12.63], [-6.33, -5.36, 12.63], [-1.73, -5.79, 13.56], [-4.96, -4.93, 13.56], [-6.27, -2.25, 14.23], [-9.01, -3.11, 14.23], [0.0, 0.0, 15.16], [-7.64, -2.68, 15.16], [-7.85, -1.26, 16.09], [-7.43, -4.1, 16.09], [-4.44, -4.1, 16.76], [-2.24, -6.62, 16.76], [-6.33, -5.36, 17.69], [-2.03, -8.04, 17.69], [-6.02, -3.11, 18.63], [-0.66, -7.6, 18.63], [-7.94, -4.93, 19.3], [-7.33, -0.43, 19.3], [-7.64, -2.68, 20.23], [-8.59, 5.36, 20.23], [-0.92, -9.3, 21.16], [-5.77, -1.42, 21.17], [-8.74, -1.41, 21.8], [-6.53, -3.94, 21.84], [-2.05, -8.04, 22.68], [-6.32, -5.36, 22.76], [-1.75, -5.81, 23.63], [-4.94, -4.92, 23.68], [-6.2, -2.27, 24.38], [-9.03, -3.13, 24.25], [-0.01, -0.01, 25.13], [-7.68, -2.64, 25.2], [-7.87, -1.16, 25.96], [-7.62, -4.08, 26.19], [-5.08, 2.06, 39.4], [-4.84, -0.25, 38.86], [-3.0, 1.29, 37.89], [-4.76, -0.26, 36.31], [-2.98, 1.25, 35.45], [-5.09, 1.99, 34.62], [-3.06, 1.16, 32.98], [-5.17, 1.89, 32.13], [-4.96, -0.43, 31.26], [-5.15, 1.88, 29.67], [-7.21, 2.63, 28.66], [-3.03, 1.15, 28.05], [-1.92, -7.9, 39.4], [-0.96, 0.52, 38.86], [-8.42, -3.3, 37.89], [-0.87, 0.51, 36.31], [-8.41, -3.35, 35.45], [-1.93, -7.96, 34.62], [-8.49, -3.44, 32.98], [-2.0, -8.05, 32.15], [-1.03, 0.33, 31.32], [-1.99, -8.12, 29.71], [-4.11, -7.3, 28.83], [-8.67, -3.55, 28.03], [-6.62, -1.77, 39.4], [-6.38, -4.07, 38.86], [-4.54, -2.54, 37.89], [-6.29, -4.09, 36.31], [-4.52, -2.58, 35.45], [-6.63, -1.83, 34.62], [-4.6, -2.67, 32.98], [-6.72, -1.92, 32.12], [-6.49, -4.24, 31.32], [-6.78, -2.01, 29.67], [-8.8, -1.21, 28.71], [-4.65, -2.75, 28.19], [-2.73, -1.01, 39.4], [-2.49, -3.31, 38.86], [-0.65, -1.77, 37.89], [-2.4, -3.32, 36.31], [-0.63, -1.81, 35.45], [-2.74, -1.07, 34.62], [-0.71, -1.9, 32.98], [-2.84, -1.15, 32.14], [-2.59, -3.47, 31.29], [-2.8, -1.19, 29.69], [-4.83, -0.43, 28.7], [-0.72, -1.95, 28.05], [-8.16, -5.6, 39.4], [-7.2, 2.82, 38.86], [-6.07, -6.36, 37.89], [-7.11, 2.8, 36.31], [-6.06, -6.41, 35.45], [-8.17, -5.66, 34.62], [-6.14, -6.5, 32.98], [-8.24, -5.77, 32.15], [-7.28, 2.63, 31.29], [-8.21, -5.83, 29.69], [-1.02, 0.31, 28.83], [-6.24, -6.52, 28.01], [-4.27, -4.83, 39.4], [-4.03, -7.14, 38.86], [-2.18, -5.6, 37.89], [-3.94, -7.15, 36.31], [-2.17, -5.64, 35.45], [-4.28, -4.9, 34.62], [-2.25, -5.73, 32.98], [-4.36, -4.98, 32.15], [-4.12, -7.31, 31.3], [-4.41, -5.04, 29.71], [-6.48, -4.26, 28.79], [-2.35, -5.82, 28.18], [-0.38, -4.07, 39.4], [-8.73, -1.01, 38.86], [-6.89, 0.53, 37.89], [-8.64, -1.03, 36.31], [-6.87, 0.48, 35.45], [-0.39, -4.13, 34.62], [-6.95, 0.39, 32.98], [-0.47, -4.21, 32.13], [-8.85, -1.16, 31.27], [-0.48, -4.22, 29.66], [-2.55, -3.5, 28.77], [-6.95, 0.32, 28.2]], "relaxed_positions_A": [[-7.29, 1.23, 6.68], [-4.63, -1.23, 6.68], [-0.36, -5.36, 7.77], [-4.66, -2.68, 7.55], [-8.72, 2.31, 8.49], [-3.23, -2.3, 8.5], [-1.96, -4.93, 9.24], [-1.39, -0.42, 9.25], [-1.67, -2.68, 10.11], [-3.34, -5.36, 10.16], [-3.54, -3.95, 11.08], [-8.39, 3.94, 11.07], [-2.79, -1.42, 11.71], [-0.55, -3.94, 11.7], [-4.66, -2.68, 12.63], [-0.36, -5.36, 12.63], [-4.35, -0.43, 13.56], [-7.58, 0.43, 13.56], [-0.3, -2.25, 14.23], [-3.04, -3.11, 14.23], [-3.34, -5.36, 15.16], [-1.67, -2.68, 15.16], [-1.88, -1.26, 16.09], [-1.46, -4.1, 16.09], [-7.07, 1.26, 16.76], [-4.87, -1.26, 16.76], [-8.95, 0.0, 17.69], [-4.66, -2.68, 17.69], [-8.65, 2.25, 18.63], [-3.29, -2.25, 18.63], [-1.98, -4.93, 19.3], [-1.37, -0.43, 19.3], [-1.67, -2.68, 20.23], [-3.34, -5.36, 20.23], [-3.55, -3.94, 21.16], [-8.38, 3.94, 21.15], [-2.76, -1.41, 21.85], [-0.57, -3.95, 21.81], [-4.65, -2.68, 22.76], [-8.95, 0.0, 22.74], [-4.35, -0.43, 23.69], [-7.57, 0.44, 23.65], [-0.26, -2.21, 24.3], [-3.1, -3.11, 24.39], [-3.31, -5.35, 25.24], [-1.63, -2.72, 25.24], [-1.72, -1.32, 26.22], [-1.44, -4.19, 26.02], [-2.05, -9.49, 6.68], [-7.25, 4.13, 6.68], [-2.99, 0.0, 7.77], [-7.28, 2.68, 7.55], [-3.47, -8.41, 8.49], [-5.85, 3.05, 8.5], [-4.59, 0.43, 9.24], [-4.73, -5.78, 9.25], [-5.02, -8.04, 10.11], [-5.97, 0.0, 10.16], [-6.16, 1.41, 11.08], [-3.14, -6.77, 11.07], [-6.13, -6.78, 11.71], [-3.18, 1.42, 11.7], [-7.28, 2.68, 12.63], [-2.98, 0.0, 12.63], [-7.69, -5.79, 13.56], [-1.62, 0.43, 13.56], [-3.65, -7.6, 14.23], [-5.66, 2.25, 14.23], [-5.97, 0.0, 15.16], [-5.02, -8.04, 15.16], [-5.23, -6.62, 16.09], [-4.08, 1.26, 16.09], [-1.82, -9.46, 16.76], [-7.49, 4.1, 16.76], [-2.98, 0.0, 17.69], [-7.28, 2.68, 17.69], [-3.4, -8.47, 18.63], [-5.91, 3.11, 18.63], [-4.6, 0.43, 19.3], [-4.71, -5.79, 19.3], [-4.29, 2.68, 20.23], [-5.97, 0.0, 20.23], [-6.17, 1.42, 21.15], [-3.14, -6.78, 21.15], [-6.11, -6.76, 21.84], [-3.19, 1.41, 21.84], [-7.27, 2.68, 22.74], [-2.98, -0.0, 22.78], [-7.68, -5.78, 23.72], [-1.62, 0.44, 23.72], [-3.59, -7.57, 24.37], [-5.71, 2.23, 24.36], [-5.99, 0.01, 25.23], [-4.29, 2.69, 25.24], [-5.2, -6.59, 26.16], [-4.11, 1.26, 26.15], [-4.67, -4.13, 6.68], [-2.01, -6.59, 6.68], [-6.33, -5.36, 7.77], [-2.03, -8.04, 7.55], [-6.09, -3.05, 8.49], [-0.6, -7.66, 8.5], [-7.93, -4.93, 9.24], [-7.35, -0.42, 9.25], [-7.64, -2.68, 10.11], [-0.72, -10.72, 10.16], [-0.92, -9.31, 11.08], [-5.77, -1.41, 11.07], [-8.76, -1.42, 11.71], [-6.52, -3.94, 11.7], [-2.03, -8.04, 12.63], [-6.33, -5.36, 12.63], [-1.73, -5.79, 13.56], [-4.96, -4.93, 13.56], [-6.27, -2.25, 14.23], [-9.01, -3.11, 14.23], [0.0, 0.0, 15.16], [-7.64, -2.68, 15.16], [-7.85, -1.26, 16.09], [-7.43, -4.1, 16.09], [-4.44, -4.1, 16.76], [-2.24, -6.62, 16.76], [-6.33, -5.36, 17.69], [-2.03, -8.04, 17.69], [-6.02, -3.11, 18.63], [-0.66, -7.6, 18.63], [-7.94, -4.93, 19.3], [-7.33, -0.43, 19.3], [-7.64, -2.68, 20.23], [-8.59, 5.36, 20.23], [-0.93, -9.3, 21.16], [-5.76, -1.41, 21.16], [-8.74, -1.41, 21.82], [-6.54, -3.94, 21.85], [-2.04, -8.03, 22.74], [-6.32, -5.35, 22.78], [-1.74, -5.79, 23.65], [-4.94, -4.93, 23.69], [-6.22, -2.25, 24.38], [-9.05, -3.12, 24.33], [-0.0, 0.0, 25.24], [-7.67, -2.63, 25.24], [-7.82, -1.15, 26.03], [-7.57, -4.05, 26.22], [-5.1, 2.06, 39.5], [-4.86, -0.24, 38.96], [-3.02, 1.3, 37.98], [-4.77, -0.25, 36.4], [-3.0, 1.25, 35.54], [-5.11, 2.0, 34.71], [-3.08, 1.17, 33.07], [-5.2, 1.9, 32.22], [-4.97, -0.43, 31.35], [-5.17, 1.85, 29.75], [-7.2, 2.61, 28.75], [-3.05, 1.11, 28.14], [-1.94, -7.89, 39.5], [-0.98, 0.53, 38.96], [-8.44, -3.29, 37.98], [-0.89, 0.51, 36.4], [-8.42, -3.34, 35.54], [-1.95, -7.95, 34.71], [-8.51, -3.43, 33.07], [-2.02, -8.04, 32.24], [-1.05, 0.34, 31.4], [-2.01, -8.11, 29.79], [-4.12, -7.34, 28.91], [-8.66, -3.55, 28.12], [-6.64, -1.76, 39.5], [-6.4, -4.07, 38.96], [-4.55, -2.53, 37.98], [-6.31, -4.08, 36.4], [-4.54, -2.57, 35.54], [-6.65, -1.83, 34.71], [-4.62, -2.66, 33.07], [-6.74, -1.92, 32.21], [-6.5, -4.24, 31.39], [-6.78, -2.02, 29.74], [-8.81, -1.23, 28.83], [-4.66, -2.77, 28.27], [-2.75, -1.0, 39.5], [-2.51, -3.3, 38.96], [-0.67, -1.76, 37.98], [-2.42, -3.31, 36.4], [-0.65, -1.81, 35.54], [-2.76, -1.06, 34.71], [-0.73, -1.9, 33.07], [-2.86, -1.15, 32.22], [-2.6, -3.47, 31.37], [-2.81, -1.2, 29.76], [-4.86, -0.45, 28.81], [-0.69, -1.95, 28.17], [-8.17, -5.59, 39.5], [-7.21, 2.82, 38.96], [-6.09, -6.36, 37.98], [-7.12, 2.81, 36.4], [-6.07, -6.4, 35.54], [-8.18, -5.65, 34.71], [-6.15, -6.49, 33.07], [-8.26, -5.76, 32.23], [-7.3, 2.63, 31.37], [-8.22, -5.83, 29.78], [-1.02, 0.31, 28.92], [-6.23, -6.54, 28.11], [-4.29, -4.83, 39.5], [-4.05, -7.13, 38.96], [-2.2, -5.59, 37.98], [-3.96, -7.14, 36.4], [-2.19, -5.64, 35.54], [-4.3, -4.89, 34.71], [-2.27, -5.73, 33.07], [-4.38, -4.98, 32.23], [-4.14, -7.31, 31.39], [-4.4, -5.04, 29.79], [-6.49, -4.28, 28.89], [-2.36, -5.82, 28.26], [-0.4, -4.06, 39.5], [-8.75, -1.0, 38.96], [-6.9, 0.53, 37.98], [-8.66, -1.02, 36.4], [-6.89, 0.49, 35.54], [-0.41, -4.12, 34.71], [-6.97, 0.4, 33.07], [-0.49, -4.21, 32.21], [-8.85, -1.16, 31.36], [-0.48, -4.26, 29.73], [-2.54, -3.49, 28.86], [-6.96, 0.29, 28.24]], "largest_force_eV_per_A": 0.066}, "notes_on_the_results": {"warnings": ["The Fermi level has reached r²SCAN's own conduction band, whose carriers hold it back, so the barriers are less sure. The edges are read just behind the relaxed atoms."]}, "run_times": ["structure search with the learned potential PET-MAD and D3 (228 atoms): 321 s on 16 vCPUs (Intel Xeon).", "r²SCAN+rVV10 potentials and edges of a bulk crystal in our DFT code (12 atoms): 6 s on 16 vCPUs (AMD EPYC).", "HSE06 band edges of a bulk crystal in our DFT code (12 atoms): 31 s on 16 vCPUs (AMD EPYC).", "r²SCAN+rVV10 relaxation of a slab in our DFT code, 2 runs (144 to 228 atoms): 1,984 to 5,960 s each on 16 vCPUs (AMD EPYC, Intel Xeon).", "r²SCAN+rVV10 single point of a slab in our DFT code (228 atoms): 1,027 s on 60 vCPUs (AMD EPYC).", "r²SCAN+rVV10 single point of a slab in our DFT code (144 atoms): 1,826 s on 16 vCPUs (Intel Xeon).", "r²SCAN+rVV10 relaxation of a slab in our DFT code (84 atoms): 83 s on 16 vCPUs (Intel Xeon).", "r²SCAN+rVV10 single point of a slab in our DFT code (84 atoms): 99 s on 16 vCPUs (AMD EPYC)."]}